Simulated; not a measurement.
{"formula": "Fr2AuCl5", "space_group": "I4mm", "property": "effective masses", "method": {"name": "r²SCAN+rVV10 without spin–orbit coupling or phonons, as the bare bands' conductivity masses, averaged over each edge's carriers at 300 K", "program": "The DFT code and BoltzTraP2 26.3.1"}, "notes": ["A carrier's mass is the harmonic mean over directions.", "The distance to the next band is the least at one k-point, among the states within 0.1 eV of the edge.", "Spin–orbit coupling on its heavy atoms can change the masses markedly.", "Values are capped at 50 mₑ. A heavier mass is only rough, and the interpolation's noise can make it far too light.", "Coordinates of k are in the reciprocal axes of the conventional cell.", "The remaining notes are on the crystal's structure and ground state.", "Nearly all the compounds of Fr from which the hull is built are copies of like elements' compounds, so a missing competing phase is likelier than usual."], "caution": "Some of these results are doubtful; see the notes after them.", "values": {"electron_mass_mₑ": 3.0, "electron_masses_by_direction_mₑ": {"in the ab plane": 2.0, "along c": "over 50"}, "electron_density_of_states_mass_mₑ": 5.5, "effective_density_of_conduction_states_at_300_K_per_cm3": 3.2e+20, "conduction_bottom_at": "zone-boundary point k = (0.5, 0.5, 0.5)", "distance_to_the_next_conduction_band_eV": 3.65, "hole_mass_mₑ": 2.5, "hole_masses_by_direction_mₑ": {"in the ab plane": 4.0, "along c": 1.4}, "hole_density_of_states_mass_mₑ": 3.1, "effective_density_of_valence_states_at_300_K_per_cm3": 1.3e+20, "valence_top_at": "Γ", "distance_to_the_next_valence_band_eV": 0.23}, "structure": {"cell": {"a": 7.148, "c": 10.593}, "sites": [["Fr", "4b", 0, 0.5, 0], ["Au", "2a", 0, 0, 0.2412], ["Cl", "2a", 0, 0, 0.9621], ["Cl", "8c", 0.2292, 0.2292, 0.2537]], "relaxed_in": "r²SCAN+rVV10", "starting_structure": "a guess, made by putting other elements into another crystal's structure, with its cell estimated from like compounds, by learned potentials and a fit to DFT's volumes"}, "ground_state": {"method": "r²SCAN+rVV10", "program": "dft", "energy_above_hull_meV_per_atom": 23, "magnetic_order": "none"}, "notes_on_the_results": {"notes": ["Electrons, whose edge lies at the zone-boundary point k = (0.5, 0.5, 0.5): 2.04 mₑ in the ab plane and 120 along c, with a harmonic mean of 3.04. Their density-of-states mass, with all bands and valleys, is 5.48 mₑ. At the edge's own wavevector, the next band lies 4.42 eV higher. Among the states within 0.1 eV of the edge, that vertical distance falls to about 3.65 eV.", "The gap of these bands, 1.01 eV, is well under HSE06's with spin–orbit coupling, 1.78, so their edges may be other states than the real ones, or have other shapes.", "The remaining notes are on the crystal's structure and ground state.", "In our tests on compounds of Rh, Ir, Pd, Pt or Au with oxygen or a halogen, so narrow a gap in r²SCAN+rVV10 was typically 45 to 65% narrower than HSE06's, which may itself be too wide."], "on_the_method": {"known_error": "We have no test on bands as narrow as its electrons', whose masses depend strongly on the functional, and whose real carriers often hop as small polarons."}}, "run_times": {"this_property": ["r²SCAN+rVV10 single point with band energies, 2 runs (8 atoms, 75 k-points): 34 s (bands at 27 k-points) and 77 s (bands at 58 k-points) on 4 vCPUs (Intel Xeon).", "r²SCAN+rVV10 single point with band energies, 3 runs (8 atoms, 75 k-points): from 27 s to 1.8 min (both of those: bands at 320 k-points) on 16 vCPUs, summing to 3.0 min.", "BoltzTraP2, band interpolation and Boltzmann transport (8 atoms, 4 bands, 207 irreducible k-points): 4 s on 4 vCPUs (AMD EPYC).", "Together these used 55 vCPU-minutes."]}}